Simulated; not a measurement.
{"series": "Ordered monolayers: R = 11-aminoundecyl; bare Al(111); 3.63 molecules per nm²", "what_changes": "the head", "about": "These values are gathered from the members' own records, and the series may have further members that aren't given here. A pair of members is compared in the methods that have both. The methods disagree on it if two put it in opposite orders, each by more than any stated margin, and it's otherwise too close to tell if one is within that margin. Signs are counted likewise. A percentage is null where the mean size is within the margin. Agreement between methods doesn't show that they're right.", "quantities": [{"quantity": "the energy of the equation, per molecule, in eV", "methods_and_checks": ["Plane-wave PAW DFT in VASP 6.6.1, at 0 K with no vibrations. rev-vdW-DF2 relaxed the structures, and r²SCAN+rVV10, optB88-vdW and BEEF-vdW are single points on those. This slab is thin: in single points with six more planes, three layers bound 0.05 to 0.14 eV (3 to 4%) more weakly, and their changes of work function were up to 0.1 eV (8%) more negative. These calculations missed our marks against measured monolayers, as their changes of work function are off by 69 to 87%, mostly too negative, and their energies are unchecked. A second, harder search of 55 random layers found a packing over 0.1 eV lower for 3 of them, by up to 0.3 eV (16%). It moved their changes of work function, which depend strongly on the packing, by about 0.14 eV (12%) on average, and by up to 1.6 eV."], "members": [{"member": "R–PO(OH)₂ → RPO₃H* + ½ H₂", "rev-vdW-DF2": -3.44, "r²SCAN+rVV10": -3.44, "optB88-vdW": -4.0, "BEEF-vdW": -2.97}, {"member": "R–SH → RS* + ½ H₂", "rev-vdW-DF2": -2.21, "r²SCAN+rVV10": -2.17, "optB88-vdW": -2.61, "BEEF-vdW": -1.91}], "agreement": {"margin": 0.1, "all methods": {"on_each_member's_sign": {"agree": 2, "disagree": 0}, "on_each_pair's_order": {"agree": 1, "disagree": 0}}, "r²SCAN+rVV10 against rev-vdW-DF2": {"on_each_member's_sign": {"agree": 2, "disagree": 0}, "on_each_pair's_order": {"agree": 1, "disagree": 0}, "mean_difference": 0.02, "mean_absolute_difference_as_percent_of_the_mean_size": 0.7, "mean_absolute_difference_in_changes_between_members_as_percent_of_their_mean_size": 3.3}, "optB88-vdW against rev-vdW-DF2": {"on_each_member's_sign": {"agree": 2, "disagree": 0}, "on_each_pair's_order": {"agree": 1, "disagree": 0}, "mean_difference": -0.48, "mean_absolute_difference_as_percent_of_the_mean_size": 17.0, "mean_absolute_difference_in_changes_between_members_as_percent_of_their_mean_size": 13.0}, "BEEF-vdW against rev-vdW-DF2": {"on_each_member's_sign": {"agree": 2, "disagree": 0}, "on_each_pair's_order": {"agree": 1, "disagree": 0}, "mean_difference": 0.385, "mean_absolute_difference_as_percent_of_the_mean_size": 13.6, "mean_absolute_difference_in_changes_between_members_as_percent_of_their_mean_size": 13.8}}}, {"quantity": "the change of work function, in eV", "methods_and_checks": ["Plane-wave PAW DFT in VASP 6.6.1, at 0 K with no vibrations. rev-vdW-DF2 relaxed the structures, and r²SCAN+rVV10, optB88-vdW and BEEF-vdW are single points on those. This slab is thin: in single points with six more planes, three layers bound 0.05 to 0.14 eV (3 to 4%) more weakly, and their changes of work function were up to 0.1 eV (8%) more negative. These calculations missed our marks against measured monolayers, as their changes of work function are off by 69 to 87%, mostly too negative, and their energies are unchecked. A second, harder search of 55 random layers found a packing over 0.1 eV lower for 3 of them, by up to 0.3 eV (16%). It moved their changes of work function, which depend strongly on the packing, by about 0.14 eV (12%) on average, and by up to 1.6 eV."], "members": [{"member": "R–PO(OH)₂ → RPO₃H* + ½ H₂", "rev-vdW-DF2": -2.33, "r²SCAN+rVV10": -2.44, "optB88-vdW": -2.3, "BEEF-vdW": -2.25}, {"member": "R–SH → RS* + ½ H₂", "rev-vdW-DF2": -0.56, "r²SCAN+rVV10": -0.63, "optB88-vdW": -0.5, "BEEF-vdW": -0.48}], "agreement": {"margin": 0.3, "all methods": {"on_each_member's_sign": {"agree": 2, "disagree": 0}, "on_each_pair's_order": {"agree": 1, "disagree": 0}}, "r²SCAN+rVV10 against rev-vdW-DF2": {"on_each_member's_sign": {"agree": 2, "disagree": 0}, "on_each_pair's_order": {"agree": 1, "disagree": 0}, "mean_difference": -0.09, "mean_absolute_difference_as_percent_of_the_mean_size": 6.2, "mean_absolute_difference_in_changes_between_members_as_percent_of_their_mean_size": 2.3}, "optB88-vdW against rev-vdW-DF2": {"on_each_member's_sign": {"agree": 2, "disagree": 0}, "on_each_pair's_order": {"agree": 1, "disagree": 0}, "mean_difference": 0.045, "mean_absolute_difference_as_percent_of_the_mean_size": 3.1, "mean_absolute_difference_in_changes_between_members_as_percent_of_their_mean_size": 1.7}, "BEEF-vdW against rev-vdW-DF2": {"on_each_member's_sign": {"agree": 2, "disagree": 0}, "on_each_pair's_order": {"agree": 1, "disagree": 0}, "mean_difference": 0.08, "mean_absolute_difference_as_percent_of_the_mean_size": 5.5, "mean_absolute_difference_in_changes_between_members_as_percent_of_their_mean_size": 0.0}}}]}